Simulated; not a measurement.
{"formula": "MgP2", "space_group": "P4_32_12", "property": "lattice thermal conductivity", "of": {"temperature_K": 300}, "method": {"name": "the phonons' Boltzmann equation with three-phonon, four-phonon and isotope scattering, and wave-like tunnelling between branches, on forces from r²SCAN", "program": "The DFT code, phono3py 4.13 and FourPhonon 1.3, with our own scripts for the force constants", "known_error": "In our test of r²SCAN near 300 K on 44 crystals that are bonded in three dimensions, it lay typically 13% above single crystals' measured values and 50% above polycrystals', and one in ten was off by a factor of 2."}, "notes": ["The conductivity is a mean over directions, for the perfect lattice as it is at 0 K, whether or not that survives to this temperature.", "The force constants were fitted to the forces in 58 randomly displaced supercells, with Born charges found by perturbation theory with r²SCAN.", "The strongest bonds set the cubic forces' share, which says little of a loosely held atom.", "The carriers' medians are weighted by the heat that each mode carries, and that of the free path needn't be the product of the other two. These medians follow whichever modes still carry the heat, so more scattering can raise them.", "Branches are counted from the lowest at each wavevector.", "The phonons' mesh has 243 wavevectors, and a listed mode's share of the heat is that of all its equivalent wavevectors together. The modes nearest Γ also stand for the longer waves that the mesh misses, so their shares, and those of the lowest frequencies, depend on the mesh.", "Tunnelling between branches is in the conductivity, and is left out of the shares of the heat and of the medians.", "The grains' walls are taken to scatter every phonon. The values by axis within one grain have the bulk crystal's tunnelling.", "An element's sites are numbered in the order in which the structure lists them.", "Wavevectors q are in the reciprocal axes of the conventional cell.", "The remaining notes are on the crystal's structure and ground state.", "The gap in r²SCAN is typically 20 to 30% too narrow, by our tests."], "values": {"conductivity_W_per_m_K": 11, "conductivity_by_axis_W_per_m_K": {"a": 12, "b": 12, "c": 8.3}, "isotopically_pure_conductivity_W_per_m_K": 11, "conductivity_in_100_nm_grains_W_per_m_K": 4.9, "conductivity_by_axis_within_one_100_nm_grain_W_per_m_K": {"a": 5.7, "b": 5.7, "c": 3.3}, "frequency_below_which_heat_is_carried_in_100_nm_grains_cm-1": {"50%": 76, "90%": 185}, "percent_of_heat_by_the_lowest_three_branches_in_100_nm_grains": 42, "lattice_thermal_diffusivity_mm2_per_s": 7.1, "isochoric_heat_capacity_MJ_per_m3_K": 1.53, "heat_carriers": {"median_free_path_nm": 130, "median_speed_km_per_s": 3.1, "median_lifetime_ps": 36, "percent_of_heat_capacity_that_carries_half_the_heat": 0.75}, "frequency_below_which_heat_is_carried_cm-1": {"50%": 55, "90%": 102}, "percent_of_heat_by_frequency_cm-1": {"0 to 20": 3, "20 to 40": 28, "40 to 60": 27, "60 to 80": 19, "80 to 100": 12, "100 to 120": 4, "120 to 140": 1, "140 to 160": 1, "160 to 180": 1, "over 180": 5}, "percent_of_heat_by_branch": {"1": 25, "2": 21, "3": 13, "4": 7, "5": 7, "6": 2, "7 to 72": 24}, "modes_that_carry_the_most_heat": [{"branch": 3, "at": "q = (1/9, 0, 0)", "equivalent_wavevectors": 4, "frequency_cm-1": 43, "speed_km_per_s": 6.0, "lifetime_ps": 58, "percent_of_heat": 4.9}, {"branch": 5, "at": "q = (1/9, 0, 1/3)", "equivalent_wavevectors": 8, "frequency_cm-1": 58, "speed_km_per_s": 6.0, "lifetime_ps": 36, "percent_of_heat": 4.8}, {"branch": 2, "at": "q = (1/9, 0, 1/3)", "equivalent_wavevectors": 8, "frequency_cm-1": 35, "speed_km_per_s": 3.8, "lifetime_ps": 85, "percent_of_heat": 4.5}, {"branch": 1, "at": "q = (1/9, 0, 1/3)", "equivalent_wavevectors": 8, "frequency_cm-1": 28, "speed_km_per_s": 3.1, "lifetime_ps": 130, "percent_of_heat": 4.4}, {"branch": 1, "at": "q = (1/9, 0, 0)", "equivalent_wavevectors": 4, "frequency_cm-1": 24, "speed_km_per_s": 3.4, "lifetime_ps": 160, "percent_of_heat": 4.2}, {"branch": 2, "at": "q = (1/9, 0, 0)", "equivalent_wavevectors": 4, "frequency_cm-1": 29, "speed_km_per_s": 4.0, "lifetime_ps": 91, "percent_of_heat": 3.4}, {"branch": 1, "at": "q = (0, 0, 1/3)", "equivalent_wavevectors": 2, "frequency_cm-1": 18, "speed_km_per_s": 3.4, "lifetime_ps": 270, "percent_of_heat": 2.8}, {"branch": 2, "at": "q = (0, 0, 1/3)", "equivalent_wavevectors": 2, "frequency_cm-1": 20, "speed_km_per_s": 3.3, "lifetime_ps": 250, "percent_of_heat": 2.6}], "heat_capacity_weighted_anharmonic_linewidth_percent_of_frequency": 0.91, "cubic_forces_at_classical_thermal_displacements_percent_of_harmonic": 19, "four_phonon_percent_of_heat_carrying_phonons_scattering": 7, "tunnelling_percent_of_conductivity": 2}, "structure": {"cell": {"a": 5.31, "c": 19.639}, "sites": [["Mg", "8b", 0.1256, 0.3535, 0.1991], ["P", "8b", 0.0191, 0.0225, 0.6272], ["P", "8b", 0.196, 0.7199, 0.436]], "relaxed_in": "r²SCAN", "starting_structure": "a guess, made by putting other elements into another crystal's structure, and relaxing or resizing it with learned potentials"}, "ground_state": {"method": "r²SCAN", "program": "dft", "energy_above_hull_meV_per_atom": 60, "magnetic_order": "none"}, "notes_on_the_results": {"notes": ["The conductivity would be 8% higher without four-phonon scattering, and unchanged in the relaxation-time approximation.", "Our own correction for the longest sound waves, which phono3py's mesh samples poorly, gives 16% of the conductivity.", "Tunnelling isn't calculated again for the mean values without four-phonon scattering, with one isotope of each element and in grains, but is held at 0.17 W/(m K).", "By the fitted force constants, the lowest optical mode at Γ is 51 cm⁻¹, moving the atoms mostly perpendicular to c, with 75% of its kinetic energy on P (45% on P1 and 30% on P2) and 25% on Mg; and the lowest mode of the waves that double the cell, at Z, is 28 cm⁻¹, moving the atoms mostly perpendicular to c, with 72% of its kinetic energy on P (38% on P1 and 34% on P2) and 28% on Mg. Under 40 cm⁻¹ the fit can be off by tens of cm⁻¹, and can hide a weak instability.", "A separate calculation of its harmonic spectrum, by frozen waves, found no imaginary mode at its own wavevectors."]}, "run_times": {"this_property": ["Drawing of randomly displaced supercells: 2 s on 4 vCPUs (Intel Xeon).", "r²SCAN single point, 62 runs: from 12 s (72 atoms, 6 k-points) to 47 s (120 atoms, 2×2×2 k-mesh) on 16 vCPUs (AMD EPYC), summing to 23 min.", "r²SCAN DFPT permittivity and Born charges with their ground state (24 atoms, 32 k-points, further k-points of its own for the field's response): 59 s on 16 vCPUs (AMD EPYC).", "phono3py and FourPhonon, phonon Boltzmann transport with three-phonon scattering and randomly sampled four-phonon processes, after a fit of force constants to given forces (24 atoms, 243 three-phonon q-points): 3.7 min on 16 vCPUs (Intel Xeon).", "Together these used 7.4 vCPU-hours."]}}